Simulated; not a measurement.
{"material": "C2/m Al₂O₃(100) on I-42d ZnGeAs₂(100)", "family": "junctions of semiconductors and insulators", "design": {"substrate": "ZnGeAs2", "film": "Al2O3 C2/m", "fit": 1}, "method": "One abrupt interface between two stoichiometric slabs in vacuum, at 0 K, with the film strained to the substrate. Indices are on the axes of each space group's standard setting. Each crystal was relaxed beforehand in r²SCAN+rVV10 in VASP. The learned potential PET-MAD ranked its faces and endings, and with D3 chose the arrangement, and but for magnetic metals and some other magnets set the film's thinning and inner displacements and each slab's far face, which DFT holds as they are. r²SCAN+rVV10 in our DFT code (PAW, 480 eV, dipole correction) relaxed up to 6 Å on each side of the interface, and the same atoms of each slab alone, for up to three pairs of endings. The values are those of the pair with the highest work of separation less the cost of its two cuts, which is the potential's less what the bare slabs gain in DFT. Band edges are those of the unstrained bulk crystals in HSE06, plus any spin–orbit shift from r²SCAN in VASP, lined up by the atoms' potentials in each slab's middle, and followed to the interface along any field there.", "check_against_measurements": {"summary": "The valence offsets were compared with published measurements on 103 pairs, whatever face was measured, and the conduction offsets on 40, many of them derived from measured gaps. They were 0.91 and 0.93 eV off (root mean square). Half of the valence offsets were within 0.38 eV, but 19 missed by over 1 eV, and the worst by 3.9 eV. Sorted afterwards, those with a face that is said to be made neutral by a partly filled plane, or with a warning of a field, did no better than predicting no change, and those with a gap of over 6 eV were about 1.2 eV off. The work and the dipole are unchecked. About a fifth of the library was added after this comparison: most of its magnets, ordered alloys and semimetals, every crystal of over 24 atoms, and those with Pr, Nd or a noble gas.", "properties": {"valence offset": {"bar": "missed, with a mean error in a change of 0.92 eV, against a bar of 0.35 and 1.76 for predicting no change", "least_change_taken_as_resolved": "0.95 eV"}, "conduction offset": {"bar": "missed, with a mean error in a change of 0.70 eV, against a bar of 0.35 and 1.42 for predicting no change", "least_change_taken_as_resolved": "0.95 eV"}}}, "warnings": ["Nothing tests how far the two crystals would react in time, or whether this interface could be grown. Other faces, endings or oxygen contents can give very different values."], "caution": "Some of these results are doubtful; see the notes after them.", "substrate": {"formula": "ZnGeAs2", "space_group": "I-42d", "lattice_lengths_A": [5.655, 5.655, 11.166], "face": "(100)", "cells_in_the_ending": 1, "outer_planes_before_relaxing": "ZnGe, As₄ at 1.4 Å, Zn₂Ge₂ at 2.8 Å (the cut goes through a plane of Zn₂Ge₂, and leaves it partly filled, with ZnGe)", "on_the_relaxed_bare_face": "each element's outermost atom lies at a depth of 0.0 Å for Ge, 1.3 Å for Zn and 1.5 Å for As", "hse06_gap_eV": 1.02, "r2scan_rvv10_gap_without_spin_orbit_coupling_eV": 0.65, "spin_orbit_coupling_included": true, "bare_ionisation_energy_eV": 4.57, "bare_electron_affinity_eV": 3.55}, "film": {"formula": "Al2O3", "space_group": "C2/m", "lattice_lengths_A": [11.754, 2.903, 5.61], "face": "(100)", "cells_in_the_ending": 1, "outer_planes_before_relaxing": "AlO₂, Al at 0.9 Å, O₂ at 2.0 Å", "on_the_relaxed_bare_face": "each element's outermost atom lies at a depth of 0.0 Å for O and 0.3 Å for Al", "note": "The lattice lengths are the unstrained crystal's, and the bare levels the strained film's.", "hse06_gap_eV": 6.64, "r2scan_rvv10_gap_without_spin_orbit_coupling_eV": 5.57, "spin_orbit_coupling_included": false, "bare_ionisation_energy_eV": 8.0, "bare_electron_affinity_eV": 1.36}, "fit": "4 cells of Al₂O₃(100) on 1 of ZnGeAs₂(100), with [010] along [010], in 63.1 Å² and 224 atoms; the film is strained by −0.5% and −2.6% in the plane and +1.6% along its normal", "values": {"valence_offset_eV": -4.01, "conduction_offset_eV": 1.6, "work_of_separation_J_per_m2": 0.35, "shortest_distance_across_A": 2.25, "interface_dipole_eV": -0.59, "alignment": "straddling (type I), with the lower conduction edge in ZnGeAs₂ and the higher valence edge in ZnGeAs₂"}, "standard_errors": {}, "definitions": {"valence_offset_eV": "The film's valence edge less the substrate's.", "conduction_offset_eV": "The film's conduction edge less the substrate's.", "work_of_separation_J_per_m2": "The energy to part the interface into two relaxed slabs, with the film still strained.", "shortest_distance_across_A": "The shortest distance between an atom of the substrate and one of the film.", "interface_dipole_eV": "How far joining raises the film's levels against the substrate's, from where a common vacuum level puts them."}, "search": ["the learned potential PET-MAD, with D3's dispersion, relaxed 32 placings of 2 pairs of endings, and has a work of separation of 0.40 J/m² for this one", "ZnGeAs₂ ends, before relaxing and in one cell of its face, in ZnGe, As₄ at 1.4 Å, Zn₂Ge₂ at 2.8 Å (the cut goes through a plane of Zn₂Ge₂, and leaves it partly filled, with ZnGe)", "Al₂O₃ ends, before relaxing and in one cell of its face, in AlO₂, Al at 0.9 Å, O₂ at 2.0 Å"], "other_endings": ["in the same DFT with ZnGeAs₂ ending in As₂, Zn₂Ge₂ at 1.4 Å, As₄ at 2.8 Å (the cut goes through a plane of As₄, and leaves it partly filled, with As₂), which ranks 0.06 J/m² behind: valence offset −2.64 eV, conduction offset +2.98 eV, dipole +0.34 eV and work of separation 0.21 J/m², with a bare ionisation energy of 5.01 eV for ZnGeAs₂ and Al–As nearest across (its joined cell's furthest atom, of Zn, moved 1.08 Å)"], "bonding": "shortest distance across 2.25 Å (O–Zn, the film's atom first); contacts within 1.17 times their covalent radii and 0.7 Å of both atoms' shortest: none", "structure": {"cell_A": [[5.655, 0.0, 0.0], [0.0, 11.166, 0.0], [0.0, 0.0, 60.48]], "symbols": "Zn Ge As As As As Zn Zn Ge Ge As As As As Zn Zn Ge Ge As As As As Zn Zn Ge Ge As As As As Zn Zn Ge Ge As As As As Zn Zn Ge Ge As As As As Zn Zn Ge Ge As As As As Zn Zn Ge Ge As As As As Zn Ge O O Al Al O O Al Al O O O O Al Al O O Al Al O O O O Al Al O O Al Al O O O O Al Al O O Al Al O O O O Al Al O O Al Al O O O O Al Al O O Al Al O O O O Al Al O O Al Al O O O O Al Al O O Al Al O O O O Al Al O O Al Al O O O O Al Al O O Al Al O O O O Al Al O O Al Al O O O O Al Al O O Al Al O O O O Al Al O O Al Al O O O O Al Al O O Al Al O O O O Al Al O O Al Al O O O O Al Al O O Al Al O O", "substrate_atoms": 64, "positions_from_the_learned_potential_A": [[0.01, 0.01, 8.83], [5.21, 6.12, 7.32], [4.84, 4.76, 9.24], [1.71, 1.56, 8.96], [0.98, 6.55, 9.28], [4.01, 9.55, 9.12], [2.91, 5.55, 10.59], [0.16, 2.69, 10.5], [2.76, 0.02, 10.54], [5.58, 8.37, 10.62], [1.4, 9.75, 12.01], [4.2, 6.99, 12.07], [4.24, 1.41, 11.95], [1.44, 4.17, 12.0], [0.0, 0.0, 13.41], [2.83, 8.37, 13.41], [0.0, 5.58, 13.41], [2.83, 2.79, 13.41], [4.24, 4.19, 14.82], [1.42, 1.4, 14.83], [1.41, 6.98, 14.83], [4.24, 9.77, 14.83], [2.83, 5.58, 16.24], [5.66, 2.79, 16.24], [2.83, 0.0, 16.24], [0.0, 8.37, 16.24], [1.41, 9.77, 17.65], [4.24, 6.98, 17.65], [4.24, 1.4, 17.65], [1.41, 4.19, 17.66], [0.0, 0.0, 19.07], [2.83, 8.37, 19.07], [5.66, 5.58, 19.07], [2.83, 2.79, 19.07], [4.24, 4.19, 20.48], [1.42, 1.4, 20.48], [1.41, 6.98, 20.48], [4.24, 9.77, 20.48], [2.83, 5.58, 21.9], [0.0, 2.79, 21.9], [2.83, 0.0, 21.9], [0.0, 8.37, 21.9], [1.41, 9.77, 23.31], [4.24, 6.98, 23.31], [4.24, 1.4, 23.31], [1.41, 4.19, 23.31], [0.01, 0.02, 24.73], [2.81, 8.35, 24.71], [0.0, 5.58, 24.75], [2.83, 2.8, 24.73], [4.23, 4.19, 26.17], [1.41, 1.43, 26.14], [1.42, 6.98, 26.13], [4.23, 9.76, 26.06], [2.86, 5.67, 27.64], [0.01, 2.8, 27.64], [2.83, 11.13, 27.49], [5.58, 8.35, 27.52], [1.23, 9.93, 28.9], [4.55, 6.78, 29.0], [4.37, 1.12, 29.03], [1.24, 4.4, 29.13], [2.86, 8.3, 29.55], [2.77, 2.74, 29.57], [4.22, 4.1, 53.16], [4.22, 7.23, 53.13], [2.8, 8.46, 52.89], [4.22, 5.66, 52.3], [2.8, 5.64, 51.25], [2.8, 8.49, 51.07], [4.22, 8.45, 50.07], [2.8, 5.73, 49.36], [4.22, 6.91, 49.27], [4.21, 4.39, 49.16], [2.8, 5.58, 47.4], [5.63, 3.04, 47.26], [4.22, 4.22, 47.22], [2.8, 7.08, 46.43], [4.22, 7.03, 45.41], [4.22, 4.36, 45.35], [2.8, 4.31, 44.33], [4.22, 7.16, 43.55], [2.8, 8.35, 43.51], [5.63, 5.81, 43.37], [4.22, 6.99, 41.6], [4.22, 4.45, 41.46], [2.8, 5.64, 41.42], [4.22, 8.5, 40.64], [2.8, 8.45, 39.62], [2.8, 5.77, 39.56], [4.22, 5.72, 38.54], [2.8, 3.0, 37.75], [4.22, 4.18, 37.71], [4.22, 7.22, 37.57], [2.8, 8.4, 35.81], [5.63, 5.87, 35.66], [4.22, 7.06, 35.63], [2.78, 4.34, 34.88], [4.2, 4.28, 33.88], [4.21, 7.17, 33.74], [5.63, 7.18, 32.71], [4.25, 4.38, 32.1], [5.6, 5.61, 31.91], [5.6, 3.12, 31.83], [4.22, 9.68, 53.16], [4.22, 1.65, 53.13], [2.8, 2.88, 52.89], [4.22, 0.08, 52.3], [2.8, 0.06, 51.25], [2.8, 2.91, 51.07], [4.22, 2.87, 50.07], [2.8, 0.15, 49.36], [4.22, 1.33, 49.27], [4.21, 9.98, 49.16], [2.8, 11.16, 47.4], [5.63, 8.62, 47.26], [4.22, 9.81, 47.22], [2.8, 1.5, 46.43], [4.22, 1.45, 45.41], [4.22, 9.94, 45.35], [2.8, 9.89, 44.33], [4.22, 1.58, 43.55], [2.8, 2.77, 43.51], [5.63, 0.22, 43.37], [4.22, 1.41, 41.6], [4.22, 10.04, 41.46], [2.8, 0.06, 41.42], [4.22, 2.92, 40.64], [2.8, 2.87, 39.62], [2.8, 0.19, 39.56], [4.22, 0.14, 38.54], [2.8, 8.58, 37.75], [4.22, 9.77, 37.71], [4.22, 1.64, 37.57], [2.8, 2.82, 35.8], [5.63, 0.3, 35.67], [4.22, 1.49, 35.63], [2.8, 9.92, 34.91], [4.21, 9.88, 33.9], [4.21, 1.59, 33.73], [5.63, 1.58, 32.71], [4.24, 9.94, 32.1], [5.63, 0.01, 31.9], [5.62, 8.72, 31.83], [1.39, 4.1, 53.16], [1.39, 7.23, 53.13], [5.63, 8.46, 52.89], [1.39, 5.66, 52.3], [5.63, 5.64, 51.25], [5.63, 8.49, 51.07], [1.39, 8.45, 50.07], [5.63, 5.73, 49.36], [1.39, 6.91, 49.27], [1.39, 4.39, 49.16], [5.63, 5.58, 47.4], [2.8, 3.04, 47.26], [1.39, 4.22, 47.22], [5.63, 7.08, 46.43], [1.39, 7.03, 45.41], [1.39, 4.36, 45.35], [5.63, 4.31, 44.33], [1.39, 7.16, 43.55], [5.63, 8.35, 43.51], [2.8, 5.81, 43.37], [1.39, 6.99, 41.6], [1.39, 4.45, 41.46], [5.63, 5.64, 41.42], [1.39, 8.5, 40.64], [5.63, 8.45, 39.62], [5.63, 5.77, 39.56], [1.39, 5.72, 38.54], [5.63, 3.0, 37.75], [1.39, 4.18, 37.71], [1.39, 7.22, 37.57], [5.63, 8.4, 35.8], [2.8, 5.88, 35.68], [1.39, 7.06, 35.63], [5.64, 4.34, 34.85], [1.4, 4.28, 33.82], [1.4, 7.17, 33.72], [2.81, 7.11, 32.71], [1.33, 4.39, 31.93], [2.82, 5.54, 31.86], [2.84, 3.01, 31.65], [1.39, 9.68, 53.16], [1.39, 1.65, 53.13], [5.63, 2.88, 52.89], [1.39, 0.08, 52.3], [5.63, 0.06, 51.25], [5.63, 2.91, 51.07], [1.39, 2.87, 50.07], [5.63, 0.15, 49.36], [1.39, 1.33, 49.27], [1.39, 9.98, 49.16], [5.63, 11.16, 47.4], [2.8, 8.62, 47.26], [1.39, 9.81, 47.22], [5.63, 1.5, 46.43], [1.39, 1.45, 45.41], [1.39, 9.94, 45.35], [5.63, 9.89, 44.33], [1.39, 1.58, 43.55], [5.63, 2.77, 43.51], [2.8, 0.22, 43.37], [1.39, 1.41, 41.6], [1.39, 10.04, 41.46], [5.63, 0.06, 41.42], [1.39, 2.92, 40.64], [5.63, 2.87, 39.62], [5.63, 0.19, 39.56], [1.39, 0.14, 38.54], [5.63, 8.58, 37.75], [1.39, 9.77, 37.71], [1.39, 1.64, 37.57], [5.64, 2.82, 35.79], [2.8, 0.31, 35.68], [1.39, 1.49, 35.63], [5.64, 9.92, 34.89], [1.4, 9.88, 33.87], [1.4, 1.6, 33.71], [2.81, 1.5, 32.71], [1.37, 9.94, 32.03], [2.81, 11.12, 31.86], [2.81, 8.65, 31.75]], "relaxed_positions_A": [[0.01, 0.01, 8.83], [5.21, 6.12, 7.32], [4.84, 4.76, 9.24], [1.71, 1.56, 8.96], [0.98, 6.55, 9.28], [4.01, 9.55, 9.12], [2.91, 5.55, 10.59], [0.16, 2.69, 10.5], [2.76, 0.02, 10.54], [5.58, 8.37, 10.62], [1.4, 9.75, 12.01], [4.2, 6.99, 12.07], [4.24, 1.41, 11.95], [1.44, 4.17, 12.0], [0.0, 0.0, 13.41], [2.83, 8.37, 13.41], [0.0, 5.58, 13.41], [2.83, 2.79, 13.41], [4.24, 4.19, 14.82], [1.42, 1.4, 14.83], [1.41, 6.98, 14.83], [4.24, 9.77, 14.83], [2.83, 5.58, 16.24], [5.66, 2.79, 16.24], [2.83, 0.0, 16.24], [0.0, 8.37, 16.24], [1.41, 9.77, 17.65], [4.24, 6.98, 17.65], [4.24, 1.4, 17.65], [1.41, 4.19, 17.66], [0.0, 0.0, 19.07], [2.83, 8.37, 19.07], [5.66, 5.58, 19.07], [2.83, 2.79, 19.07], [4.24, 4.19, 20.48], [1.42, 1.4, 20.48], [1.41, 6.98, 20.48], [4.24, 9.77, 20.48], [2.83, 5.58, 21.9], [0.0, 2.79, 21.9], [2.83, 0.0, 21.9], [0.0, 8.37, 21.9], [1.41, 9.77, 23.31], [4.24, 6.98, 23.31], [4.24, 1.4, 23.31], [1.41, 4.19, 23.31], [0.01, 0.01, 24.71], [2.81, 8.35, 24.7], [0.01, 5.58, 24.74], [2.84, 2.81, 24.72], [4.23, 4.2, 26.16], [1.42, 1.42, 26.12], [1.41, 6.99, 26.14], [4.24, 9.75, 26.06], [2.88, 5.69, 27.59], [0.02, 2.79, 27.58], [2.83, 11.13, 27.46], [5.58, 8.35, 27.52], [1.23, 9.95, 28.9], [4.52, 6.81, 29.04], [4.36, 1.14, 29.04], [1.24, 4.42, 29.13], [2.85, 8.33, 29.57], [2.73, 2.75, 29.45], [4.21, 4.09, 53.2], [4.21, 7.23, 53.17], [2.8, 8.46, 52.93], [4.21, 5.65, 52.34], [2.8, 5.64, 51.29], [2.8, 8.49, 51.11], [4.21, 8.45, 50.11], [2.8, 5.73, 49.4], [4.21, 6.91, 49.3], [4.21, 4.39, 49.19], [2.8, 5.57, 47.43], [5.63, 3.03, 47.29], [4.21, 4.22, 47.25], [2.8, 7.07, 46.47], [4.21, 7.02, 45.45], [4.21, 4.35, 45.39], [2.8, 4.3, 44.37], [4.21, 7.15, 43.58], [2.8, 8.34, 43.54], [5.63, 5.8, 43.4], [4.21, 6.99, 41.64], [4.21, 4.45, 41.5], [2.8, 5.64, 41.46], [4.21, 8.49, 40.67], [2.8, 8.44, 39.66], [2.8, 5.77, 39.59], [4.21, 5.72, 38.58], [2.8, 2.99, 37.79], [4.21, 4.18, 37.75], [4.21, 7.22, 37.61], [2.8, 8.4, 35.85], [5.63, 5.87, 35.7], [4.21, 7.05, 35.65], [2.78, 4.33, 34.9], [4.2, 4.28, 33.92], [4.21, 7.17, 33.77], [5.62, 7.16, 32.73], [4.23, 4.36, 32.12], [5.61, 5.59, 31.94], [5.6, 3.11, 31.86], [4.21, 9.68, 53.2], [4.21, 1.65, 53.17], [2.8, 2.87, 52.93], [4.21, 0.07, 52.34], [2.8, 0.05, 51.29], [2.8, 2.9, 51.11], [4.21, 2.86, 50.11], [2.8, 0.14, 49.4], [4.21, 1.32, 49.3], [4.21, 9.97, 49.19], [2.8, 11.15, 47.43], [5.63, 8.61, 47.29], [4.21, 9.8, 47.25], [2.8, 1.49, 46.47], [4.21, 1.44, 45.45], [4.21, 9.93, 45.39], [2.8, 9.88, 44.37], [4.21, 1.57, 43.58], [2.8, 2.76, 43.54], [5.63, 0.22, 43.4], [4.21, 1.41, 41.64], [4.21, 10.03, 41.5], [2.8, 0.06, 41.46], [4.21, 2.91, 40.67], [2.8, 2.86, 39.66], [2.8, 0.19, 39.59], [4.21, 0.14, 38.58], [2.8, 8.57, 37.79], [4.21, 9.76, 37.75], [4.21, 1.64, 37.61], [2.8, 2.82, 35.84], [5.63, 0.3, 35.71], [4.21, 1.48, 35.65], [2.79, 9.92, 34.93], [4.21, 9.88, 33.93], [4.21, 1.58, 33.77], [5.62, 1.58, 32.73], [4.23, 9.94, 32.12], [5.62, 0.0, 31.93], [5.62, 8.71, 31.87], [1.39, 4.09, 53.2], [1.39, 7.23, 53.17], [5.63, 8.46, 52.93], [1.39, 5.65, 52.34], [5.63, 5.64, 51.29], [5.63, 8.49, 51.11], [1.38, 8.45, 50.11], [5.63, 5.73, 49.4], [1.38, 6.91, 49.3], [1.38, 4.39, 49.19], [5.63, 5.57, 47.43], [2.8, 3.03, 47.29], [1.39, 4.22, 47.25], [5.63, 7.07, 46.47], [1.39, 7.02, 45.45], [1.39, 4.35, 45.39], [5.63, 4.3, 44.37], [1.39, 7.15, 43.58], [5.63, 8.34, 43.54], [2.8, 5.8, 43.4], [1.39, 6.99, 41.64], [1.39, 4.45, 41.5], [5.63, 5.64, 41.46], [1.39, 8.49, 40.67], [5.63, 8.44, 39.66], [5.63, 5.77, 39.59], [1.39, 5.72, 38.58], [5.63, 2.99, 37.79], [1.39, 4.18, 37.75], [1.39, 7.22, 37.61], [5.63, 8.4, 35.84], [2.79, 5.88, 35.71], [1.38, 7.06, 35.65], [5.64, 4.33, 34.88], [1.4, 4.29, 33.86], [1.39, 7.17, 33.76], [2.8, 7.11, 32.73], [1.35, 4.37, 31.96], [2.82, 5.55, 31.9], [2.83, 3.05, 31.74], [1.39, 9.68, 53.2], [1.39, 1.65, 53.17], [5.63, 2.87, 52.93], [1.39, 0.07, 52.34], [5.63, 0.05, 51.29], [5.63, 2.9, 51.11], [1.38, 2.86, 50.11], [5.63, 0.14, 49.4], [1.38, 1.32, 49.3], [1.38, 9.97, 49.19], [5.63, 11.15, 47.43], [2.8, 8.61, 47.29], [1.39, 9.8, 47.25], [5.63, 1.49, 46.47], [1.39, 1.44, 45.45], [1.39, 9.93, 45.39], [5.63, 9.88, 44.37], [1.39, 1.57, 43.58], [5.63, 2.76, 43.54], [2.8, 0.22, 43.4], [1.39, 1.41, 41.64], [1.39, 10.03, 41.5], [5.63, 0.06, 41.46], [1.39, 2.91, 40.67], [5.63, 2.86, 39.66], [5.63, 0.19, 39.59], [1.39, 0.14, 38.58], [5.63, 8.57, 37.79], [1.39, 9.76, 37.75], [1.39, 1.64, 37.61], [5.63, 2.82, 35.83], [2.8, 0.3, 35.72], [1.39, 1.48, 35.65], [5.63, 9.92, 34.91], [1.39, 9.88, 33.9], [1.4, 1.59, 33.75], [2.81, 1.52, 32.73], [1.37, 9.94, 32.05], [2.8, 11.13, 31.9], [2.81, 8.66, 31.79]], "largest_force_eV_per_A": 0.065}, "notes_on_the_results": {"known_limit": "Our DFT code often warns that a k-mesh, which is shifted off Γ, lacks the crystal's symmetry. For 107 bulk crystals with that warning, the HSE06 gaps were within 0.1 eV of VASP's. Its effect on the slabs is untested. ", "warnings": ["ZnGeAs₂'s bare levels, and so the dipole, are those of its partly filled plane, and may be far from a real surface's. So may the line-up, where the crystals hardly bond."]}, "run_times": ["structure search with the learned potential PET-MAD and D3 (224 atoms): 746 s on 16 vCPUs (AMD EPYC).", "r²SCAN+rVV10 potentials and edges of a bulk crystal in our DFT code, 2 runs (8 to 10 atoms): 5 to 7 s each on 16 vCPUs (Intel Xeon).", "HSE06 band edges of a bulk crystal in our DFT code, 2 runs (8 to 10 atoms): 27 to 28 s each on 16 vCPUs (Intel Xeon).", "r²SCAN+rVV10 relaxation of a slab in our DFT code, 5 runs (64 to 224 atoms): 83 to 1,171 s each on 16 vCPUs (AMD EPYC, Intel Xeon).", "r²SCAN+rVV10 single point of a slab in our DFT code, 5 runs (64 to 224 atoms): 49 to 401 s each on 16 vCPUs (AMD EPYC, Intel Xeon)."]}